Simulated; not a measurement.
{"formula": "Sr2PdGa10", "space_group": "I4/mmm", "property": "orbital make-up of the electronic states", "method": {"name": "r²SCAN, with Löwdin's projections of the states", "program": "our DFT code", "known_error": "In our tests on 61 crystals, our DFT code and VASP agreed within 0.05 eV on a centre and 1 point on a share nine times in ten, but another choice of orbitals often changes a share by 10 to 60% of itself, and typically moves a centre by 0.1 eV, or by 0.3 for an early metal's d and 0.7 for a metal's p."}, "notes": ["Our DFT code projects the states on free atoms' orbitals, made orthogonal by Löwdin's method, and our own script averages over energy, so counts and shares are approximate.", "A shell's centre is the mean energy of the middle 80% of its filled states, over all its element's atoms, and its marks are the means around their 10% and 90% points. Its count includes its share of the bonds, so a formally empty shell has one too.", "Energies are from the Fermi level, and states are counted down to −12 eV, or −17 for Ga 4s and Ga 4p. A shell may have gaps between its marks, so its centre is a mean and needn't be a level. Weight in a distant band can pull a mark far out, and the centre too.", "Densities of states are of both spins, and are converged to about 5%, except beside narrow peaks and in dips. Those at the Fermi level are averaged over about 0.1 eV, so beside a steep edge they take in its tail.", "The rest of the states lies in shells that aren't named, such as most elements' outer s, or in no orbital, as between the atoms. Most metals' empty p shells aren't projected on, so their neighbours' counts and shares take in part of that weight.", "The empty d shell of Sr is projected on for the shares, and not for the counts.", "The d shell of Sr is wide enough to take in part of the neighbours' states, so its weight at the Fermi level can be too high."], "values": {"filled_shells": {"Pd 4d": {"electrons_per_atom": 9.2, "centre_eV": -3.86, "lower_mark_eV": -5.5, "upper_mark_eV": -2.3}, "Ga 4s": {"electrons_per_atom": 1.1, "centre_eV": -6.62, "lower_mark_eV": -9.8, "upper_mark_eV": -2.2}, "Ga 4p": {"electrons_per_atom": 2.2, "centre_eV": -3.42, "lower_mark_eV": -8.2, "upper_mark_eV": -0.7}}, "states_at_the_fermi_level_per_eV_per_atom": 0.28, "mean_states_per_eV_per_atom_in_ranges_from_the_fermi_level": {"−1.5 to 0 eV": 0.34, "−0.3 to 0 eV": 0.28, "0 to 0.3 eV": 0.29, "0 to 1.5 eV": 0.26}, "shares_at_the_fermi_level_percent": {"Ga 4p": 65, "Sr 4d": 15, "Ga 4s": 13, "Pd 4d": 3, "the rest": 3}, "states_at_the_fermi_level_per_eV_per_atom_of_its_element": {"Sr 4d": 0.27, "Pd 4d": 0.11, "Ga 4s": 0.049, "Ga 4p": 0.24}}, "structure": {"cell": {"a": 4.402, "c": 26.82}, "sites": [["Sr", "4e", 0, 0, 0.1476], ["Pd", "2a", 0, 0, 0], ["Ga", "4d", 0, 0.5, 0.25], ["Ga", "4e", 0, 0, 0.3032], ["Ga", "4e", 0, 0, 0.3965], ["Ga", "8g", 0, 0.5, 0.0504]], "relaxed_in": "r²SCAN", "starting_structure": "a guess, made by putting other elements into another crystal's structure, and relaxing or resizing it with learned potentials"}, "ground_state": {"method": "r²SCAN", "program": "our DFT code", "energy_above_hull_meV_per_atom": 0, "magnetic_order": "none"}, "notes_on_the_results": {"notes": ["Within 1.5 eV of the Fermi level the density of states, per eV and atom and averaged over about 0.1 eV, is highest (0.53) at the upper end of that range. Within 1.5 eV of the Fermi level it is lowest (0.19) at +0.80 eV."]}, "run_times": {"this_property": ["Our DFT code, r²SCAN single point with density of states, 2 runs (13 atoms, 8×8×8 k-mesh, 15×15×15 k-mesh for the density of states): 40 to 48 s each on 16 vCPUs (AMD EPYC).", "Of these, the runs added for the analysis of the shells (methods run: r²SCAN) used 13 vCPU-minutes.", "Of these, the runs added for the analysis of the Fermi level (methods run: r²SCAN) used 11 vCPU-minutes.", "A calculation may also rest on runs that weren't added for it."]}}